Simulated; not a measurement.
{"formula": "Na3YI6", "space_group": "C2", "property": "Bader charges", "method": {"name": "r²SCAN+rVV10, with Bader's analysis of the density", "program": "our DFT code", "known_error": "In our tests on over 100 crystals, our DFT code's and VASP's mean charges of an element differed by 0.01 e in the median, and by about 0.3 e at most, in perchlorates, where our DFT code's match a calculation with all the electrons."}, "notes": ["A Bader charge is not an oxidation state: in a salt it's usually smaller, and in an alloy it also counts how the atoms share the space.", "Our own script averages the atoms' charges, and gives any maximum of the density on a bond between two like atoms of a non-metal or metalloid to those atoms.", "The values leave out spin–orbit coupling.", "The remaining notes are on the crystal's structure and ground state.", "The gap of a halide in r²SCAN+rVV10 is typically 25 to 35% too narrow, by our tests.", "With spin–orbit coupling a gap in r²SCAN+rVV10 is usually too narrow, so it needn't be nearer the real one than the gap without."], "structure": {"cell": {"a": 7.752, "b": 13.359, "c": 7.692, "beta": 110.04}, "sites": [["Na", "2a", 0, 0, 0], ["Na", "2a", 0, 0.3352, 0], ["Na", "2b", 0, 0.8382, 0.5], ["Y", "2a", 0, 0.6671, 0], ["I", "4c", 0.2374, 0.6675, 0.7575], ["I", "4c", 0.2435, 0.8267, 0.2472], ["I", "4c", 0.2434, 0.508, 0.2468]], "relaxed_in": "r²SCAN+rVV10", "starting_structure": "a guess, made by putting other elements into another crystal's structure, and relaxing or resizing it with learned potentials"}, "values": {"mean_charges_e": {"Na": 0.86, "Y": 1.99, "I": -0.76}, "mean_basin_volumes_Å3": {"Na": 10.0, "Y": 15.9, "I": 54.0}}, "ground_state": {"method": "r²SCAN+rVV10", "program": "our DFT code", "energy_above_hull_meV_per_atom": 9, "magnetic_order": "none"}, "run_times": {"this_property": ["Our DFT code, r²SCAN+rVV10 single point with Bader charges (10 atoms, 5×5×5 k-mesh): 24 s on 16 vCPUs (Intel Xeon)."]}}